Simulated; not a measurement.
{"material": "P4₂/mnm SnO₂(100) on R-3m Ba₃V₂O₈(01-12)", "family": "junctions of semiconductors and insulators", "design": {"substrate": "Ba3V2O8", "film": "SnO2", "fit": 1}, "method": "One abrupt interface between two stoichiometric slabs in vacuum, at 0 K, with the film strained to the substrate. Indices are on the axes of each space group's standard setting. Each crystal was relaxed beforehand in r²SCAN+rVV10 in VASP. The learned potential PET-MAD ranked its faces and endings, and with D3 chose the arrangement, and but for magnetic metals and some other magnets set the film's thinning and inner displacements and each slab's far face, which DFT holds as they are. r²SCAN+rVV10 in our DFT code (PAW, 480 eV, dipole correction) relaxed up to 6 Å on each side of the interface, and the same atoms of each slab alone, for up to three pairs of endings. The values are those of the pair with the highest work of separation less the cost of its two cuts, which is the potential's less what the bare slabs gain in DFT. Band edges are those of the unstrained bulk crystals in HSE06, plus any spin–orbit shift from r²SCAN in VASP, lined up by the atoms' potentials in each slab's middle, and followed to the interface along any field there.", "check_against_measurements": {"summary": "The valence offsets were compared with published measurements on 103 pairs, whatever face was measured, and the conduction offsets on 40, many of them derived from measured gaps. They were 0.91 and 0.93 eV off (root mean square). Half of the valence offsets were within 0.38 eV, but 19 missed by over 1 eV, and the worst by 3.9 eV. Sorted afterwards, those with a face that is said to be made neutral by a partly filled plane, or with a warning of a field, did no better than predicting no change, and those with a gap of over 6 eV were about 1.2 eV off. The work and the dipole are unchecked. About a fifth of the library was added after this comparison: most of its magnets, ordered alloys and semimetals, every crystal of over 24 atoms, and those with Pr, Nd or a noble gas.", "properties": {"valence offset": {"bar": "missed, with a mean error in a change of 0.92 eV, against a bar of 0.35 and 1.76 for predicting no change", "least_change_taken_as_resolved": "0.95 eV"}, "conduction offset": {"bar": "missed, with a mean error in a change of 0.70 eV, against a bar of 0.35 and 1.42 for predicting no change", "least_change_taken_as_resolved": "0.95 eV"}}}, "known_limit": "Our DFT code often warns that a k-mesh, which is shifted off Γ, lacks the crystal's symmetry. For 107 bulk crystals with that warning, the HSE06 gaps were within 0.1 eV of VASP's. Its effect on the slabs is untested.", "warnings": ["Nothing tests how far the two crystals would react in time, or whether this interface could be grown. Other faces, endings or oxygen contents can give very different values."], "substrate": {"formula": "Ba3V2O8", "space_group": "R-3m", "lattice_lengths_A": [5.751, 5.751, 21.286], "face": "(01-12)", "cells_in_the_ending": 1, "outer_planes_before_relaxing": "BaO, O at 0.5 Å, V at 1.2 Å, BaO₄ at 2.1 Å", "on_the_relaxed_bare_face": "each element's outermost atom lies at a depth of 0.0 Å for O, 0.6 Å for Ba and 1.3 Å for V", "hse06_gap_eV": 5.34, "r2scan_rvv10_gap_without_spin_orbit_coupling_eV": 4.16, "spin_orbit_coupling_included": true, "bare_ionisation_energy_eV": 6.83, "bare_electron_affinity_eV": 1.49}, "film": {"formula": "SnO2", "space_group": "P4_2/mnm", "lattice_lengths_A": [4.752, 4.752, 3.205], "face": "(100)", "cells_in_the_ending": 1, "outer_planes_before_relaxing": "O, Sn at 0.9 Å, O at 1.8 Å, O at 2.4 Å", "on_the_relaxed_bare_face": "each element's outermost atom lies at a depth of 0.0 Å for O and 1.0 Å for Sn", "note": "The lattice lengths are the unstrained crystal's, and the bare levels the strained film's.", "hse06_gap_eV": 2.85, "r2scan_rvv10_gap_without_spin_orbit_coupling_eV": 1.75, "spin_orbit_coupling_included": true, "bare_ionisation_energy_eV": 9.15, "bare_electron_affinity_eV": 6.3}, "fit": "3 cells of SnO₂(100) on 1 of Ba₃V₂O₈(01-12), with [01-1] along [2-1-10], in 45.0 Å² and 124 atoms; the film is strained by +1.8% and −3.1% in the plane and +1.0% along its normal", "values": {"valence_offset_eV": -0.81, "conduction_offset_eV": -3.3, "work_of_separation_J_per_m2": 1.0, "shortest_distance_across_A": 2.01, "interface_dipole_eV": 1.51, "alignment": "staggered (type II), with the lower conduction edge in SnO₂ and the higher valence edge in Ba₃V₂O₈"}, "standard_errors": {}, "definitions": {"valence_offset_eV": "The film's valence edge less the substrate's.", "conduction_offset_eV": "The film's conduction edge less the substrate's.", "work_of_separation_J_per_m2": "The energy to part the interface into two relaxed slabs, with the film still strained.", "shortest_distance_across_A": "The shortest distance between an atom of the substrate and one of the film.", "interface_dipole_eV": "How far joining raises the film's levels against the substrate's, from where a common vacuum level puts them."}, "search": ["the learned potential PET-MAD, with D3's dispersion, relaxed 32 placings, and has a work of separation of 1.01 J/m² for this one", "Ba₃V₂O₈ ends, before relaxing and in one cell of its face, in BaO, O at 0.5 Å, V at 1.2 Å, BaO₄ at 2.1 Å", "SnO₂ ends, before relaxing and in one cell of its face, in O, Sn at 0.9 Å, O at 1.8 Å, O at 2.4 Å"], "other_endings": [], "bonding": "shortest distance across 2.01 Å (Sn–O, the film's atom first); contacts within 1.17 times their covalent radii and 0.7 Å of both atoms' shortest: Sn–O 2.2 per nm² at 2.01 Å, O–Ba 4.4 per nm² at 2.55–3.11 Å", "structure": {"cell_A": [[5.751, 0.0, 0.0], [0.0, 7.834, 0.0], [0.0, 0.0, 51.2]], "symbols": "O Ba O V O O Ba O O V O Ba O O Ba O V O O Ba O O V O Ba O O Ba O V O O Ba O O V O Ba O O Ba O V O O Ba O O V O Ba O O Sn O O Sn O O Sn O O Sn O O Sn O O Sn O O Sn O O Sn O O Sn O O Sn O O Sn O O Sn O O Sn O O Sn O O Sn O O Sn O O Sn O O Sn O O Sn O O Sn O O Sn O O Sn O O Sn O O Sn O", "substrate_atoms": 52, "positions_from_the_learned_potential_A": [[5.74, 6.18, 6.69], [2.87, 5.49, 7.25], [5.72, 1.03, 7.49], [5.74, 7.28, 7.98], [1.46, 3.85, 8.79], [4.29, 3.85, 8.79], [2.88, 1.53, 9.02], [4.3, 7.01, 8.95], [1.45, 7.02, 8.92], [0.0, 3.64, 9.66], [0.0, 2.11, 10.42], [2.88, 5.39, 10.77], [5.75, 4.82, 10.91], [2.87, 0.28, 11.34], [0.0, 7.56, 11.5], [2.88, 3.01, 11.84], [2.88, 1.48, 12.57], [4.27, 5.93, 13.26], [1.48, 5.93, 13.26], [0.0, 3.61, 13.4], [1.48, 1.3, 13.54], [4.27, 1.3, 13.54], [2.88, 5.74, 14.24], [2.88, 4.2, 14.96], [5.75, 7.49, 15.25], [2.88, 6.95, 15.45], [0.0, 2.38, 15.86], [2.88, 1.84, 16.06], [0.0, 5.14, 16.35], [0.0, 3.59, 17.08], [1.4, 0.2, 17.77], [4.35, 0.2, 17.77], [2.88, 5.72, 17.91], [4.35, 3.41, 18.05], [1.4, 3.41, 18.05], [0.0, 0.02, 18.75], [5.72, 6.27, 19.34], [2.88, 1.75, 19.79], [0.02, 1.18, 20.03], [2.82, 4.44, 20.35], [5.74, 3.97, 20.56], [2.78, 7.16, 20.61], [2.82, 5.71, 21.51], [4.17, 2.23, 22.29], [1.43, 2.51, 22.66], [0.04, 0.01, 22.53], [1.38, 5.53, 22.41], [4.3, 5.57, 22.36], [2.88, 1.93, 23.39], [2.66, 0.3, 23.53], [5.59, 4.09, 24.1], [3.57, 2.61, 24.9], [0.14, 5.05, 44.51], [1.59, 6.01, 43.49], [1.53, 4.08, 42.63], [0.51, 6.72, 41.94], [4.52, 5.97, 41.06], [2.81, 5.2, 40.15], [5.68, 5.19, 39.58], [1.64, 5.97, 38.66], [1.4, 4.17, 37.71], [0.43, 6.78, 37.22], [4.51, 5.97, 36.26], [2.83, 5.17, 35.31], [5.71, 5.17, 34.81], [1.64, 5.97, 33.86], [1.4, 4.17, 32.91], [0.43, 6.78, 32.42], [4.51, 5.97, 31.46], [2.81, 5.19, 30.55], [5.68, 5.17, 29.97], [1.63, 5.94, 29.08], [1.52, 4.1, 28.13], [0.48, 6.72, 27.61], [4.41, 6.08, 26.71], [2.95, 5.18, 25.67], [2.06, 7.66, 44.51], [3.5, 0.78, 43.49], [3.45, 6.69, 42.63], [2.43, 1.5, 41.94], [0.68, 0.75, 41.06], [4.72, 7.81, 40.15], [1.85, 7.8, 39.58], [3.55, 0.75, 38.66], [3.31, 6.78, 37.71], [2.35, 1.56, 37.22], [0.68, 0.75, 36.26], [4.75, 7.78, 35.31], [1.87, 7.78, 34.81], [3.55, 0.75, 33.86], [3.31, 6.78, 32.91], [2.35, 1.56, 32.42], [0.68, 0.75, 31.46], [4.72, 7.8, 30.54], [1.83, 7.8, 29.99], [3.52, 0.78, 29.11], [3.34, 6.77, 28.22], [2.45, 1.44, 27.5], [0.65, 0.74, 26.69], [5.2, 7.48, 25.45], [3.97, 2.44, 44.51], [5.42, 3.39, 43.49], [5.36, 1.47, 42.63], [4.34, 4.11, 41.94], [2.6, 3.36, 41.06], [0.89, 2.59, 40.15], [3.77, 2.58, 39.58], [5.47, 3.36, 38.66], [5.23, 1.56, 37.71], [4.27, 4.17, 37.22], [2.59, 3.36, 36.26], [0.91, 2.56, 35.31], [3.79, 2.56, 34.81], [5.47, 3.36, 33.86], [5.23, 1.56, 32.91], [4.27, 4.17, 32.42], [2.59, 3.36, 31.46], [0.92, 2.56, 30.51], [3.78, 2.62, 29.95], [5.51, 3.35, 29.02], [5.23, 1.5, 28.14], [4.47, 4.11, 27.43], [2.66, 3.33, 26.56], [0.96, 2.45, 25.7]], "relaxed_positions_A": [[5.74, 6.18, 6.69], [2.87, 5.49, 7.25], [5.72, 1.03, 7.49], [5.74, 7.28, 7.98], [1.46, 3.85, 8.79], [4.29, 3.85, 8.79], [2.88, 1.53, 9.02], [4.3, 7.01, 8.95], [1.45, 7.02, 8.92], [0.0, 3.64, 9.66], [0.0, 2.11, 10.42], [2.88, 5.39, 10.77], [5.75, 4.82, 10.91], [2.87, 0.28, 11.34], [0.0, 7.56, 11.5], [2.88, 3.01, 11.84], [2.88, 1.48, 12.57], [4.27, 5.93, 13.26], [1.48, 5.93, 13.26], [0.0, 3.61, 13.4], [1.48, 1.3, 13.54], [4.27, 1.3, 13.54], [2.88, 5.74, 14.24], [2.88, 4.2, 14.96], [5.75, 7.49, 15.25], [2.88, 6.95, 15.45], [0.0, 2.38, 15.86], [2.88, 1.84, 16.06], [0.0, 5.14, 16.35], [0.0, 3.59, 17.08], [1.4, 0.2, 17.77], [4.35, 0.2, 17.77], [2.88, 5.72, 17.91], [4.35, 3.41, 18.05], [1.4, 3.41, 18.05], [0.0, 0.02, 18.75], [5.73, 6.29, 19.41], [2.88, 1.75, 19.77], [0.02, 1.2, 20.01], [2.84, 4.44, 20.36], [5.74, 3.95, 20.52], [2.78, 7.17, 20.69], [2.82, 5.69, 21.53], [4.16, 2.16, 22.31], [1.44, 2.46, 22.65], [0.04, -0.04, 22.43], [1.38, 5.49, 22.42], [4.3, 5.54, 22.4], [2.87, 1.89, 23.4], [2.61, 0.27, 23.62], [5.6, 4.05, 24.06], [3.53, 2.64, 24.9], [0.14, 5.06, 44.51], [1.59, 6.01, 43.49], [1.53, 4.08, 42.63], [0.51, 6.72, 41.94], [4.52, 5.97, 41.06], [2.81, 5.2, 40.15], [5.68, 5.2, 39.57], [1.64, 5.98, 38.66], [1.4, 4.17, 37.71], [0.43, 6.78, 37.22], [4.51, 5.98, 36.26], [2.83, 5.17, 35.31], [5.71, 5.17, 34.81], [1.64, 5.98, 33.86], [1.4, 4.17, 32.91], [0.43, 6.78, 32.41], [4.51, 5.98, 31.46], [2.8, 5.2, 30.56], [5.68, 5.17, 29.98], [1.63, 5.95, 29.08], [1.52, 4.1, 28.16], [0.48, 6.72, 27.61], [4.39, 6.08, 26.7], [2.88, 5.22, 25.73], [2.06, 7.67, 44.51], [3.5, 0.79, 43.49], [3.45, 6.69, 42.63], [2.43, 1.5, 41.94], [0.68, 0.75, 41.06], [4.72, 7.81, 40.15], [1.85, 7.81, 39.57], [3.55, 0.75, 38.66], [3.31, 6.78, 37.71], [2.35, 1.56, 37.22], [0.68, 0.75, 36.26], [4.75, 7.78, 35.31], [1.87, 7.79, 34.81], [3.55, 0.75, 33.86], [3.31, 6.78, 32.91], [2.35, 1.56, 32.41], [0.68, 0.75, 31.46], [4.72, 7.81, 30.56], [1.84, 7.8, 30.0], [3.52, 0.78, 29.11], [3.36, 6.76, 28.24], [2.46, 1.44, 27.51], [0.65, 0.74, 26.69], [5.16, 7.5, 25.46], [3.97, 2.44, 44.51], [5.42, 3.4, 43.49], [5.36, 1.47, 42.63], [4.34, 4.11, 41.94], [2.6, 3.36, 41.06], [0.89, 2.59, 40.15], [3.77, 2.58, 39.57], [5.47, 3.37, 38.66], [5.23, 1.56, 37.71], [4.27, 4.17, 37.22], [2.59, 3.37, 36.26], [0.91, 2.56, 35.31], [3.79, 2.56, 34.81], [5.47, 3.37, 33.86], [5.23, 1.56, 32.91], [4.27, 4.17, 32.41], [2.59, 3.37, 31.46], [0.91, 2.57, 30.52], [3.78, 2.62, 29.96], [5.51, 3.36, 29.01], [5.24, 1.49, 28.16], [4.47, 4.12, 27.43], [2.63, 3.35, 26.56], [0.91, 2.47, 25.75]], "largest_force_eV_per_A": 0.021}, "run_times": ["structure search with the learned potential PET-MAD and D3 (124 atoms): 355 s on 16 vCPUs (AMD EPYC).", "r²SCAN+rVV10 potentials and edges of a bulk crystal in our DFT code, 2 runs (6 to 13 atoms): 6 s each on 16 vCPUs (AMD EPYC, Intel Xeon).", "HSE06 band edges of a bulk crystal in our DFT code, 2 runs (6 to 13 atoms): 5 to 21 s each on 16 vCPUs (AMD EPYC).", "r²SCAN+rVV10 relaxation of a slab in our DFT code, 3 runs (52 to 124 atoms): 58 to 368 s each on 16 vCPUs (AMD EPYC).", "r²SCAN+rVV10 single point of a slab in our DFT code, 3 runs (52 to 124 atoms): 37 to 268 s each on 16 vCPUs (AMD EPYC)."]}